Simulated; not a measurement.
{"material": "Fm-3m GdSb(100) on C2/m AlNbO₄(001)", "family": "metals on semiconductors and insulators", "design": {"substrate": "AlNbO4", "film": "GdSb", "fit": 1}, "method": "One abrupt interface between two stoichiometric slabs in vacuum, at 0 K, with the film strained to the substrate. Indices are on the axes of each space group's standard setting. Each crystal was relaxed beforehand in r²SCAN+rVV10 in VASP. The learned potential PET-MAD ranked its faces and endings, and with D3 chose the arrangement, and but for magnetic metals and some other magnets set the film's thinning and inner displacements and each slab's far face, which DFT holds as they are. r²SCAN+rVV10 in our DFT code (PAW, 480 eV, dipole correction) relaxed up to 6 Å on each side of the interface, and the same atoms of each slab alone, for up to three pairs of endings. The values are those of the pair with the highest work of separation less the cost of its two cuts, which is the potential's less what the bare slabs gain in DFT. Band edges are those of the unstrained bulk crystals in HSE06, plus any spin–orbit shift from r²SCAN in VASP, lined up by the atoms' potentials in each slab's middle, and followed to the interface along any field there.", "check_against_measurements": {"summary": "The barriers were compared with published measurements on 249 pairs, whatever face was measured and with a pair's two barriers related by its measured gap, and were 0.45 eV off for electrons and 0.53 for holes (root mean square), with the largest misses on wide gaps. Their differences between two substrates under one metal beat predicting none, though for electrons only narrowly without the gaps of over 5 eV, but those between two metals on one substrate didn't: they were 0.44 eV off against 0.38, though 70% of those measured at 0.2 eV or more had the right sign. The works were compared with those of 62 pairs, mostly from liquid drops on ceramics or glass and then raised by 28% (the median by which the solid metals' calculated surface energies exceed their liquids' measured surface tensions), and were 0.76 J/m² too high on average, most of all on nitrides, SiC and diamond, and their differences were worse than predicting none (1.04 against 0.54 J/m²). The dipole is unchecked. Where two metals' barriers were calculated to differ by 0.65 eV or more, the measured difference was typically a third of that, so a ranking of metals is the calculation's, and may not hold in real contacts. The 25 electron barriers that were calculated at 0.6 eV or less, with 1.5 eV or more for holes, were 0.5 eV too low on average. About a fifth of the library was added after this comparison: most of its magnets, ordered alloys and semimetals, every crystal of over 24 atoms, and those with Pr, Nd or a noble gas. Eleven electron barriers with those metals, seven of them Cr's, were then 0.77 eV off, or 0.43 without Cr on BN, which was 2.2 eV too low. Three more were stopped unfinished.", "properties": {"electron barrier": {"bar": "missed, with an error in a change of substrate of 0.63 eV, against a bar of 0.40 and 1.31 for predicting no change", "least_change_taken_as_resolved": "0.65 eV"}, "hole barrier": {"bar": "missed, with an error in a change of substrate of 0.80 eV, against a bar of 0.40 and 1.71 for predicting no change", "least_change_taken_as_resolved": "0.8 eV"}}, "failed": {"a barrier's change between two metals on one substrate": "an error of 0.44 eV, against a bar of 0.40 and 0.38 for predicting no change", "work of separation": "an error in a change of 1.04 J/m², against a bar of 0.45 and 0.54 for predicting no change"}}, "known_limit": "Against measurements of liquid metals on crystals with a gap, this method's works of separation did worse than predicting no change. They are those of ideal, clean faces, and can be many times the measured ones, above all on diamond, SiC and nitrides. Where our DFT code holds a lanthanide's 4f shell in the core, it uses pslibrary's PAW files with an added f projector. That projector was set by agreement with VASP, so a repeat in VASP isn't wholly independent. Our DFT code often warns that a k-mesh, which is shifted off Γ, lacks the crystal's symmetry. For 107 bulk crystals with that warning, the HSE06 gaps were within 0.1 eV of VASP's. Its effect on the slabs is untested.", "warnings": ["The 4f electrons of Gd are held in the core, as for a trivalent atom, by pslibrary's PAW files with an added f projector that was set by agreement with VASP.", "Nothing tests how far the two crystals would react in time, or whether this interface could be grown. Other faces, endings or oxygen contents can give very different values."], "caution": "Some of these results are doubtful; see the notes after them.", "substrate": {"formula": "AlNbO4", "space_group": "C2/m", "lattice_lengths_A": [12.107, 3.755, 6.469], "face": "(001)", "cells_in_the_ending": 1, "outer_planes_before_relaxing": "AlO₂, NbO at 0.5 Å, O at 2.1 Å, O at 2.4 Å", "on_the_relaxed_bare_face": "each element's outermost atom lies at a depth of 0.0 Å for O, 0.4 Å for Al and 0.6 Å for Nb", "hse06_gap_eV": 5.12, "r2scan_rvv10_gap_without_spin_orbit_coupling_eV": 4.04, "spin_orbit_coupling_included": true, "bare_ionisation_energy_eV": 8.36, "bare_electron_affinity_eV": 3.25}, "film": {"formula": "GdSb", "space_group": "Fm-3m", "lattice_lengths_A": [6.228, 6.228, 6.228], "face": "(100)", "cells_in_the_ending": 1, "outer_planes_before_relaxing": "GdSb, GdSb at 3.1 Å", "on_the_relaxed_bare_face": "each element's outermost atom lies at a depth of 0.0 Å for Sb and 0.2 Å for Gd", "note": "The lattice lengths are the unstrained crystal's, and the bare levels the strained film's.", "bare_work_function_eV": 4.08}, "fit": "6 cells of GdSb(100) on 5 of AlNbO₄(001), with [001] along [1-10], in 113.7 Å² and 228 atoms; the film is strained by +2.5% and −4.7% in the plane and +0.5% along its normal", "values": {"electron_barrier_eV": 0.37, "hole_barrier_eV": 4.74, "work_of_separation_J_per_m2": 0.52, "shortest_distance_across_A": 2.41, "interface_dipole_eV": 0.45}, "standard_errors": {"electron_barrier_eV": 0.2, "hole_barrier_eV": 0.2, "interface_dipole_eV": 0.2}, "definitions": {"electron_barrier_eV": "The substrate's conduction edge less the Fermi level.", "hole_barrier_eV": "The Fermi level less the substrate's valence edge.", "work_of_separation_J_per_m2": "The energy to part the interface into two relaxed slabs, with the film still strained.", "shortest_distance_across_A": "The shortest distance between an atom of the substrate and one of the film.", "interface_dipole_eV": "How far joining raises the film's levels against the substrate's, from where a common vacuum level puts them.", "standard_errors": "Rough allowances for tied endings, a field in a slab, charge in r²SCAN's bands or a semimetal's gap on the k-mesh. They aren't statistical, and leave out the method's own error."}, "search": ["the learned potential PET-MAD, with D3's dispersion, relaxed 32 placings, and has a work of separation of 0.65 J/m² for this one", "AlNbO₄ ends, before relaxing and in one cell of its face, in AlO₂, NbO at 0.5 Å, O at 2.1 Å, O at 2.4 Å", "GdSb ends, before relaxing and in one cell of its face, in GdSb, GdSb at 3.1 Å", "the potential has no spin, and was given Y in place of Gd"], "other_endings": [], "bonding": "shortest distance across 2.41 Å (Gd–O, the film's atom first); contacts within 1.17 times their covalent radii and 0.7 Å of both atoms' shortest: Gd–O 6.2 per nm² at 2.41–2.62 Å, Sb–Al 0.9 per nm² at 3.00 Å, Sb–Nb 1.8 per nm² at 3.32–3.35 Å", "structure": {"cell_A": [[1.877, 6.054, 0.0], [-16.897, 6.054, 0.0], [0.0, 0.0, 43.2]], "symbols": "O O Al O Nb O O Nb O Al O O O O Al O Nb O O Nb O Al O O O O Al O Nb O O Nb O Al O O O O Al O Nb O O Nb O Al O O O O Al O Nb O O Nb O Al O O O O Al O Nb O O Nb O Al O O O O Al O Nb O O Nb O Al O O O O Al O Nb O O Nb O Al O O O O Al O Nb O O Nb O Al O O O O Al O Nb O O Nb O Al O O O O Al O Nb O O Nb O Al O O O O Al O Nb O O Nb O Al O O O O Al O Nb O O Nb O Al O O O O Al O Nb O O Nb O Al O O O O Al O Nb O O Nb O Al O O Gd Sb Gd Sb Gd Sb Gd Sb Gd Sb Gd Sb Gd Sb Gd Sb Gd Sb Gd Sb Gd Sb Gd Sb Gd Sb Gd Sb Gd Sb Gd Sb Gd Sb Gd Sb Gd Sb Gd Sb Gd Sb Gd Sb Gd Sb Gd Sb", "substrate_atoms": 180, "positions_from_the_learned_potential_A": [[-11.27, 8.1, 7.13], [-13.14, 10.33, 7.26], [-11.26, 9.89, 7.51], [-13.14, 5.83, 7.38], [-11.27, 6.36, 7.77], [-11.27, 9.79, 9.3], [-11.27, 6.49, 9.56], [-11.27, 9.94, 11.08], [-13.14, 10.46, 11.28], [-11.26, 6.34, 11.41], [-13.14, 6.0, 11.64], [-11.27, 8.17, 11.67], [-11.26, 10.1, 13.36], [-11.26, 6.23, 13.39], [-13.14, 5.88, 13.6], [-13.14, 7.81, 13.77], [-11.26, 8.34, 13.98], [-13.14, 5.72, 15.43], [-11.26, 8.48, 15.77], [-13.14, 5.86, 17.22], [-11.26, 6.39, 17.42], [-11.26, 8.32, 17.59], [-13.14, 7.97, 17.8], [-11.26, 10.15, 17.83], [-13.16, 6.01, 19.55], [-11.28, 8.22, 19.55], [-13.13, 7.84, 19.73], [-13.14, 9.78, 20.02], [-11.26, 10.33, 20.18], [-13.08, 7.59, 21.58], [-11.22, 10.56, 22.0], [-13.16, 7.8, 23.33], [-11.33, 8.48, 23.65], [-11.69, 10.37, 23.74], [-13.4, 9.83, 23.67], [-13.22, 6.09, 24.27], [-7.51, 8.1, 7.13], [-11.26, 4.27, 7.26], [-9.39, 3.84, 7.51], [-9.39, 5.83, 7.38], [-7.51, 6.36, 7.77], [-9.39, 3.74, 9.3], [-7.51, 6.49, 9.56], [-9.39, 3.88, 11.08], [-11.27, 4.41, 11.28], [-7.51, 6.34, 11.41], [-9.39, 6.0, 11.64], [-7.51, 8.17, 11.67], [-9.39, 4.05, 13.36], [-7.51, 6.23, 13.39], [-9.39, 5.88, 13.6], [-9.39, 7.81, 13.77], [-7.51, 8.34, 13.98], [-9.39, 5.72, 15.43], [-7.51, 8.48, 15.77], [-9.39, 5.86, 17.22], [-7.51, 6.39, 17.42], [-7.51, 8.32, 17.59], [-9.39, 7.97, 17.8], [-9.39, 4.1, 17.83], [-9.38, 6.02, 19.6], [-7.5, 8.21, 19.57], [-9.4, 7.86, 19.7], [-9.4, 9.84, 19.87], [-9.4, 4.23, 20.12], [-9.5, 7.83, 21.51], [-9.46, 4.07, 21.93], [-9.43, 7.68, 23.27], [-7.5, 7.37, 23.44], [-9.54, 4.28, 23.7], [-8.97, 9.32, 24.39], [-9.94, 5.98, 23.67], [-5.63, 2.04, 7.13], [-7.51, 4.27, 7.26], [-5.63, 3.84, 7.51], [-5.63, 5.83, 7.38], [-3.76, 6.36, 7.77], [-5.63, 3.74, 9.3], [-3.76, 6.49, 9.56], [-5.64, 3.88, 11.08], [-7.51, 4.41, 11.28], [-3.75, 6.34, 11.41], [-5.63, 6.0, 11.64], [-5.63, 2.11, 11.67], [-5.63, 4.05, 13.36], [-3.75, 6.23, 13.39], [-5.63, 5.88, 13.6], [-5.63, 7.81, 13.77], [-5.63, 2.28, 13.98], [-5.63, 5.72, 15.43], [-5.63, 2.42, 15.77], [-5.63, 5.86, 17.22], [-3.75, 6.39, 17.42], [-5.63, 2.27, 17.59], [-5.63, 7.97, 17.8], [-5.63, 4.1, 17.83], [-5.62, 6.06, 19.56], [-5.61, 2.17, 19.58], [-5.6, 7.88, 19.79], [-7.5, 3.77, 19.95], [-5.63, 4.29, 20.13], [-5.49, 7.8, 21.68], [-5.64, 4.58, 21.93], [-5.67, 7.83, 23.46], [-5.51, 2.57, 23.66], [-5.02, 4.39, 23.58], [-7.94, 3.67, 24.24], [-4.97, 6.11, 24.12], [-15.02, 8.1, 7.13], [0.0, 4.27, 7.26], [-15.02, 9.89, 7.51], [-15.02, 11.88, 7.38], [-15.02, 6.36, 7.77], [-15.02, 9.79, 9.3], [-15.02, 6.49, 9.56], [-15.02, 9.94, 11.08], [-0.0, 4.41, 11.28], [-15.02, 6.34, 11.41], [-15.02, 12.05, 11.64], [-15.02, 8.17, 11.67], [-15.02, 10.1, 13.36], [-15.02, 6.23, 13.39], [-15.02, 11.93, 13.6], [-0.0, 1.76, 13.77], [-15.02, 8.34, 13.98], [-15.02, 11.77, 15.43], [-15.02, 8.48, 15.77], [-15.02, 11.92, 17.22], [-15.02, 6.39, 17.42], [-15.02, 8.32, 17.59], [-0.0, 1.92, 17.8], [-15.02, 10.15, 17.83], [-15.02, 12.09, 19.52], [-15.02, 8.18, 19.59], [-0.04, 1.78, 19.8], [-0.0, 3.67, 19.91], [-15.03, 10.3, 20.03], [-0.26, 1.5, 21.76], [-15.2, 10.56, 21.8], [-0.09, 1.48, 23.56], [-15.11, 8.18, 23.46], [-15.24, 10.11, 23.47], [-0.13, 3.67, 23.8], [-15.09, 11.76, 24.26], [-1.88, 2.04, 7.13], [-3.75, 4.27, 7.26], [-1.88, 3.84, 7.51], [-1.88, 5.83, 7.38], [-0.0, 6.36, 7.77], [-1.88, 3.74, 9.3], [-0.0, 6.49, 9.56], [-1.88, 3.88, 11.08], [-3.76, 4.41, 11.28], [-0.0, 6.34, 11.41], [-1.88, 6.0, 11.64], [-1.88, 2.11, 11.67], [-1.88, 4.05, 13.36], [-0.0, 6.23, 13.39], [-1.88, 5.88, 13.6], [-3.75, 1.76, 13.77], [-1.88, 2.28, 13.98], [-1.88, 5.72, 15.43], [-1.88, 2.42, 15.77], [-1.88, 5.86, 17.22], [-0.0, 6.39, 17.42], [-1.88, 2.27, 17.59], [-3.75, 1.92, 17.8], [-1.88, 4.1, 17.83], [-1.89, 6.05, 19.49], [-1.89, 2.15, 19.55], [-3.74, 1.81, 19.75], [-3.74, 3.76, 20.03], [-1.85, 4.29, 20.06], [-3.6, 1.63, 21.63], [-1.64, 4.71, 21.8], [-3.7, 1.83, 23.39], [-1.89, 1.8, 24.29], [-1.68, 4.56, 23.55], [-3.32, 3.83, 23.58], [-2.21, 6.18, 24.13], [-0.81, 5.58, 35.8], [-1.74, 2.55, 36.07], [-1.74, 2.55, 32.9], [-0.8, 5.58, 32.81], [-0.82, 5.55, 29.79], [-1.77, 2.51, 29.82], [-1.79, 2.35, 26.69], [-0.87, 5.39, 26.83], [-6.44, 7.59, 35.8], [-7.38, 4.57, 36.07], [-7.37, 4.57, 32.9], [-6.44, 7.59, 32.81], [-6.41, 7.57, 29.74], [-7.38, 4.53, 29.76], [-7.45, 4.28, 26.48], [-6.48, 7.41, 26.73], [-4.56, 3.56, 35.8], [-3.62, 6.59, 36.07], [-3.62, 6.59, 32.9], [-4.56, 3.56, 32.81], [-4.59, 3.51, 29.72], [-3.64, 6.53, 29.73], [-3.67, 6.32, 26.14], [-4.61, 3.36, 26.62], [-12.07, 9.61, 35.8], [-13.01, 6.59, 36.07], [-13.01, 6.59, 32.9], [-12.07, 9.61, 32.81], [-12.04, 9.68, 29.72], [-12.99, 6.64, 29.8], [-12.98, 6.43, 26.66], [-12.12, 9.59, 26.65], [-10.19, 5.58, 35.8], [-9.25, 8.6, 36.07], [-9.25, 8.6, 32.9], [-10.19, 5.58, 32.81], [-10.16, 5.61, 29.77], [-9.23, 8.66, 29.83], [-9.17, 8.9, 26.67], [-10.07, 5.78, 26.76], [-15.83, 7.59, 35.8], [-14.89, 10.62, 36.07], [-14.88, 10.62, 32.9], [-15.82, 7.59, 32.81], [-15.81, 7.66, 29.72], [-14.85, 10.7, 29.79], [-14.85, 11.06, 26.59], [-15.71, 7.88, 26.65]], "relaxed_positions_A": [[-11.27, 8.1, 7.13], [-13.14, 10.33, 7.26], [-11.26, 9.89, 7.51], [-13.14, 5.83, 7.38], [-11.27, 6.36, 7.77], [-11.27, 9.79, 9.3], [-11.27, 6.49, 9.56], [-11.27, 9.94, 11.08], [-13.14, 10.46, 11.28], [-11.26, 6.34, 11.41], [-13.14, 6.0, 11.64], [-11.27, 8.17, 11.67], [-11.26, 10.1, 13.36], [-11.26, 6.23, 13.39], [-13.14, 5.88, 13.6], [-13.14, 7.81, 13.77], [-11.26, 8.34, 13.98], [-13.14, 5.72, 15.43], [-11.26, 8.48, 15.77], [-13.14, 5.86, 17.22], [-11.26, 6.39, 17.42], [-11.26, 8.32, 17.59], [-13.14, 7.97, 17.8], [-11.26, 10.15, 17.83], [-13.16, 6.01, 19.51], [-11.27, 8.21, 19.53], [-13.13, 7.84, 19.75], [-13.14, 9.77, 20.01], [-11.26, 10.32, 20.18], [-13.06, 7.55, 21.57], [-11.24, 10.55, 21.99], [-13.17, 7.79, 23.32], [-11.34, 8.48, 23.65], [-11.7, 10.36, 23.77], [-13.41, 9.82, 23.68], [-13.22, 6.09, 24.24], [-7.51, 8.1, 7.13], [-11.26, 4.27, 7.26], [-9.39, 3.84, 7.51], [-9.39, 5.83, 7.38], [-7.51, 6.36, 7.77], [-9.39, 3.74, 9.3], [-7.51, 6.49, 9.56], [-9.39, 3.88, 11.08], [-11.27, 4.41, 11.28], [-7.51, 6.34, 11.41], [-9.39, 6.0, 11.64], [-7.51, 8.17, 11.67], [-9.39, 4.05, 13.36], [-7.51, 6.23, 13.39], [-9.39, 5.88, 13.6], [-9.39, 7.81, 13.77], [-7.51, 8.34, 13.98], [-9.39, 5.72, 15.43], [-7.51, 8.48, 15.77], [-9.39, 5.86, 17.22], [-7.51, 6.39, 17.42], [-7.51, 8.32, 17.59], [-9.39, 7.97, 17.8], [-9.39, 4.1, 17.83], [-9.38, 6.02, 19.57], [-7.51, 8.21, 19.56], [-9.4, 7.86, 19.73], [-9.4, 9.83, 19.86], [-9.4, 4.23, 20.13], [-9.52, 7.84, 21.51], [-9.47, 4.11, 21.94], [-9.42, 7.68, 23.29], [-7.5, 7.37, 23.4], [-9.54, 4.28, 23.72], [-8.98, 9.31, 24.37], [-9.96, 5.98, 23.68], [-5.63, 2.04, 7.13], [-7.51, 4.27, 7.26], [-5.63, 3.84, 7.51], [-5.63, 5.83, 7.38], [-3.76, 6.36, 7.77], [-5.63, 3.74, 9.3], [-3.76, 6.49, 9.56], [-5.64, 3.88, 11.08], [-7.51, 4.41, 11.28], [-3.75, 6.34, 11.41], [-5.63, 6.0, 11.64], [-5.63, 2.11, 11.67], [-5.63, 4.05, 13.36], [-3.75, 6.23, 13.39], [-5.63, 5.88, 13.6], [-5.63, 7.81, 13.77], [-5.63, 2.28, 13.98], [-5.63, 5.72, 15.43], [-5.63, 2.42, 15.77], [-5.63, 5.86, 17.22], [-3.75, 6.39, 17.42], [-5.63, 2.27, 17.59], [-5.63, 7.97, 17.8], [-5.63, 4.1, 17.83], [-5.62, 6.05, 19.54], [-5.61, 2.17, 19.58], [-5.6, 7.87, 19.82], [-7.5, 3.76, 19.94], [-5.63, 4.29, 20.16], [-5.49, 7.8, 21.68], [-5.63, 4.57, 21.95], [-5.68, 7.83, 23.48], [-5.52, 2.56, 23.66], [-5.03, 4.39, 23.63], [-7.94, 3.66, 24.21], [-4.97, 6.12, 24.11], [-15.02, 8.1, 7.13], [0.0, 4.27, 7.26], [-15.02, 9.89, 7.51], [-15.02, 11.88, 7.38], [-15.02, 6.36, 7.77], [-15.02, 9.79, 9.3], [-15.02, 6.49, 9.56], [-15.02, 9.94, 11.08], [-0.0, 4.41, 11.28], [-15.02, 6.34, 11.41], [-15.02, 12.05, 11.64], [-15.02, 8.17, 11.67], [-15.02, 10.1, 13.36], [-15.02, 6.23, 13.39], [-15.02, 11.93, 13.6], [0.0, 1.76, 13.77], [-15.02, 8.34, 13.98], [-15.02, 11.77, 15.43], [-15.02, 8.48, 15.77], [-15.02, 11.92, 17.22], [-15.02, 6.39, 17.42], [-15.02, 8.32, 17.59], [0.0, 1.92, 17.8], [-15.02, 10.15, 17.83], [-15.02, 12.08, 19.49], [-15.02, 8.18, 19.58], [-0.04, 1.77, 19.84], [-0.01, 3.66, 19.9], [-15.03, 10.29, 20.05], [-0.24, 1.49, 21.74], [-15.19, 10.54, 21.8], [-0.1, 1.46, 23.55], [-15.1, 8.16, 23.43], [-15.24, 10.09, 23.48], [-0.13, 3.66, 23.78], [-15.1, 11.77, 24.21], [-1.88, 2.04, 7.13], [-3.75, 4.27, 7.26], [-1.88, 3.84, 7.51], [-1.88, 5.83, 7.38], [-0.0, 6.36, 7.77], [-1.88, 3.74, 9.3], [-0.0, 6.49, 9.56], [-1.88, 3.88, 11.08], [-3.76, 4.41, 11.28], [0.0, 6.34, 11.41], [-1.88, 6.0, 11.64], [-1.88, 2.11, 11.67], [-1.88, 4.05, 13.36], [0.0, 6.23, 13.39], [-1.88, 5.88, 13.6], [-3.75, 1.76, 13.77], [-1.88, 2.28, 13.98], [-1.88, 5.72, 15.43], [-1.88, 2.42, 15.77], [-1.88, 5.86, 17.22], [0.0, 6.39, 17.42], [-1.88, 2.27, 17.59], [-3.75, 1.92, 17.8], [-1.88, 4.1, 17.83], [-1.88, 6.04, 19.47], [-1.89, 2.15, 19.55], [-3.74, 1.81, 19.78], [-3.74, 3.75, 20.03], [-1.85, 4.28, 20.09], [-3.6, 1.6, 21.63], [-1.65, 4.69, 21.82], [-3.71, 1.82, 23.4], [-1.9, 1.79, 24.25], [-1.69, 4.54, 23.59], [-3.34, 3.82, 23.58], [-2.23, 6.17, 24.13], [-0.81, 5.58, 35.86], [-1.74, 2.55, 36.13], [-1.74, 2.56, 32.96], [-0.8, 5.58, 32.87], [-0.83, 5.57, 29.81], [-1.76, 2.52, 29.83], [-1.78, 2.42, 26.72], [-0.85, 5.43, 26.78], [-6.44, 7.6, 35.86], [-7.37, 4.57, 36.13], [-7.37, 4.57, 32.96], [-6.44, 7.6, 32.87], [-6.41, 7.57, 29.77], [-7.38, 4.53, 29.78], [-7.44, 4.35, 26.55], [-6.48, 7.43, 26.71], [-4.56, 3.56, 35.86], [-3.62, 6.59, 36.13], [-3.62, 6.59, 32.96], [-4.56, 3.56, 32.87], [-4.58, 3.53, 29.76], [-3.63, 6.54, 29.74], [-3.67, 6.36, 26.22], [-4.61, 3.38, 26.59], [-12.07, 9.62, 35.86], [-13.01, 6.59, 36.13], [-13.01, 6.59, 32.96], [-12.07, 9.62, 32.87], [-12.04, 9.67, 29.79], [-12.99, 6.64, 29.81], [-12.97, 6.53, 26.71], [-12.07, 9.64, 26.66], [-10.19, 5.58, 35.86], [-9.25, 8.61, 36.13], [-9.25, 8.61, 32.96], [-10.19, 5.58, 32.87], [-10.16, 5.61, 29.82], [-9.23, 8.64, 29.86], [-9.18, 8.82, 26.73], [-10.09, 5.75, 26.75], [-15.83, 7.6, 35.86], [-14.88, 10.63, 36.13], [-14.88, 10.63, 32.96], [-15.82, 7.6, 32.87], [-15.81, 7.65, 29.78], [-14.86, 10.68, 29.81], [-14.85, 10.93, 26.69], [-15.74, 7.83, 26.61]], "largest_force_eV_per_A": 0.062}, "notes_on_the_results": {"warnings": ["The Fermi level has reached r²SCAN's own conduction band, whose carriers hold it back, so the barriers are less sure. The edges are read just behind the relaxed atoms.", "GdSb has few states at its Fermi level, which its faces, strain or doping can therefore move, and it's calculated without spin–orbit coupling."]}, "run_times": ["structure search with the learned potential PET-MAD and D3 (228 atoms): 767 s on 16 vCPUs (AMD EPYC).", "r²SCAN+rVV10 potentials and edges of a bulk crystal in our DFT code (12 atoms): 6 s on 16 vCPUs (AMD EPYC).", "HSE06 band edges of a bulk crystal in our DFT code (12 atoms): 10 s on 16 vCPUs (AMD EPYC).", "r²SCAN+rVV10 relaxation of a slab in our DFT code, 2 runs (48 to 228 atoms): 224 to 14,548 s each on 16 vCPUs (Intel Xeon).", "r²SCAN+rVV10 single point of a slab in our DFT code (228 atoms): 1,996 s on 60 vCPUs (AMD EPYC).", "r²SCAN+rVV10 relaxation of a slab in our DFT code (180 atoms): 369 s on 16 vCPUs (Intel Xeon).", "r²SCAN+rVV10 single point of a slab in our DFT code (180 atoms): 302 s on 16 vCPUs (Intel Xeon).", "r²SCAN+rVV10 single point of a slab in our DFT code (48 atoms): 239 s on 16 vCPUs (Intel Xeon)."]}